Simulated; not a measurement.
{"series": "Selective deposition: MoOF₄ [tetrafluorooxomolybdenum] on a layer of each inhibitor on bare TiN(100)", "what_changes": "the inhibitor", "about": "These values are gathered from the members' own records, and the series may have further members that aren't given here. A pair of members is compared in the methods that have both. The methods disagree on it if two put it in opposite orders, each by more than any stated margin, and it's otherwise too close to tell if one is within that margin. Signs are counted likewise. A percentage is null where the mean size is within the margin. Agreement between methods doesn't show that they're right.", "quantities": [{"quantity": "the whole precursor's adsorption energy on the full layer, in eV", "methods_and_checks": ["Plane-wave PAW DFT on slabs in the DFT code. Learned potentials proposed the structures, r²SCAN+rVV10 converged them, and any other method is a single point on those. Energies have no zero-point terms. Each member has the fastest of its searched reactions, by transition-state theory at 250 °C and 10 Pa, so the sort can change along the series. A product can fall back until its by-product leaves, or until a further step uses it up, which is assumed to take a second. An H atom that splits off an arriving molecule on a metal is assumed not to return. The layer is one packing in a small periodic cell, on an ideal slab, and a missing molecule repeats in every cell. A real layer has a range of gaps, and boundaries and dirt, and can spread aside to make room. A co-reactant can also change it, as by hydrolysing a silane's remaining ligands. So these numbers don't say whether a real film grows. No barrier in a layer has been checked against a measurement. Forty cases on layers were searched again, from another seed and with twice the effort. In r²SCAN+rVV10, 76 bound states moved by 0.06 eV on average (5% of the binding), and three were lower by 0.2 to 0.9 eV. 126 reactions' tops moved by 0.15 eV (13% of their mean distance from the gas's level): 12 were lower by 0.2 to 1.3 eV, and 14 higher by 0.2 to 1.0. So the fastest rate at 250 °C moved over a hundredfold on 17 of 75 faces. Both searches share their potentials and their rules for sites, and can miss the same path. These are calculated steps on ideal slabs, and no forecast of whether or where a film grows, even where the methods agree. A rule that we built on such steps called 22 of 50 published cases of selective deposition rightly (44%), where always saying “no selectivity” gets 25."], "members": [{"member": "AcOH [acetic acid]", "note": "It's held by a transfer of charge, with no bond, and so this depends on its coverage.", "r²SCAN+rVV10": -1.38, "rev-vdW-DF2": -1.07, "optB88-vdW": -1.27}, {"member": "BuSH [butanethiol]", "note": "It's held by a transfer of charge, with no bond, and so this depends on its coverage.", "r²SCAN+rVV10": -0.72, "rev-vdW-DF2": -0.58, "optB88-vdW": -0.74}, {"member": "Hacac [acetylacetone (enol)]", "note": "It's held by a transfer of charge, with no bond, and so this depends on its coverage.", "r²SCAN+rVV10": -1.86, "rev-vdW-DF2": -1.43, "optB88-vdW": -1.66}, {"member": "SiMe₂(NMe₂)₂ [bis(dimethylamino)dimethylsilane]", "r²SCAN+rVV10": -5.0, "rev-vdW-DF2": -4.18, "optB88-vdW": -4.51}, {"member": "aniline", "note": "It's held by a transfer of charge, with no bond, and so this depends on its coverage.", "r²SCAN+rVV10": -0.88, "rev-vdW-DF2": -0.72, "optB88-vdW": -0.89}], "agreement": {"margin": 0.1, "all methods": {"on_each_member's_sign": {"agree": 5, "disagree": 0}, "on_each_pair's_order": {"agree": 10, "disagree": 0}}, "rev-vdW-DF2 against r²SCAN+rVV10": {"on_each_member's_sign": {"agree": 5, "disagree": 0}, "on_each_pair's_order": {"agree": 10, "disagree": 0}, "mean_difference": 0.372, "mean_absolute_difference_as_percent_of_the_mean_size": 18.9, "mean_absolute_difference_in_changes_between_members_as_percent_of_their_mean_size": 17.1}, "optB88-vdW against r²SCAN+rVV10": {"on_each_member's_sign": {"agree": 5, "disagree": 0}, "on_each_pair's_order": {"agree": 10, "disagree": 0}, "mean_difference": 0.154, "mean_absolute_difference_as_percent_of_the_mean_size": 8.4, "mean_absolute_difference_in_changes_between_members_as_percent_of_their_mean_size": 12.9}}}, {"quantity": "the energy of the fastest reaction's top on the full layer, from the reactants, in eV"}, {"quantity": "the whole precursor's adsorption energy on the layer with one molecule missing, in eV", "methods_and_checks": ["Plane-wave PAW DFT on slabs in the DFT code. Learned potentials proposed the structures, r²SCAN+rVV10 converged them, and any other method is a single point on those. Energies have no zero-point terms. Each member has the fastest of its searched reactions, by transition-state theory at 250 °C and 10 Pa, so the sort can change along the series. A product can fall back until its by-product leaves, or until a further step uses it up, which is assumed to take a second. An H atom that splits off an arriving molecule on a metal is assumed not to return. The layer is one packing in a small periodic cell, on an ideal slab, and a missing molecule repeats in every cell. A real layer has a range of gaps, and boundaries and dirt, and can spread aside to make room. A co-reactant can also change it, as by hydrolysing a silane's remaining ligands. So these numbers don't say whether a real film grows. No barrier in a layer has been checked against a measurement. Forty cases on layers were searched again, from another seed and with twice the effort. In r²SCAN+rVV10, 76 bound states moved by 0.06 eV on average (5% of the binding), and three were lower by 0.2 to 0.9 eV. 126 reactions' tops moved by 0.15 eV (13% of their mean distance from the gas's level): 12 were lower by 0.2 to 1.3 eV, and 14 higher by 0.2 to 1.0. So the fastest rate at 250 °C moved over a hundredfold on 17 of 75 faces. Both searches share their potentials and their rules for sites, and can miss the same path. These are calculated steps on ideal slabs, and no forecast of whether or where a film grows, even where the methods agree. A rule that we built on such steps called 22 of 50 published cases of selective deposition rightly (44%), where always saying “no selectivity” gets 25."], "members": [{"member": "AcOH [acetic acid]", "r²SCAN+rVV10": -3.46, "rev-vdW-DF2": -2.78, "optB88-vdW": -3.13}, {"member": "BuSH [butanethiol]", "note": "It binds more strongly beyond a barrier to its entry. It's held by a transfer of charge, with no bond, and so this depends on its coverage.", "r²SCAN+rVV10": -0.89, "rev-vdW-DF2": -0.65, "optB88-vdW": -0.88}, {"member": "Hacac [acetylacetone (enol)]", "r²SCAN+rVV10": -3.64, "rev-vdW-DF2": -2.81, "optB88-vdW": -3.18}, {"member": "SiMe₂(NMe₂)₂ [bis(dimethylamino)dimethylsilane]", "r²SCAN+rVV10": -5.46, "rev-vdW-DF2": -4.67, "optB88-vdW": -4.95}, {"member": "aniline", "r²SCAN+rVV10": -3.77, "rev-vdW-DF2": -2.75, "optB88-vdW": -3.18}], "agreement": {"margin": 0.1, "all methods": {"on_each_member's_sign": {"agree": 5, "disagree": 0}, "on_each_pair's_order": {"agree": 7, "disagree": 0, "too_close_to_tell": 3}}, "rev-vdW-DF2 against r²SCAN+rVV10": {"on_each_member's_sign": {"agree": 5, "disagree": 0}, "on_each_pair's_order": {"agree": 7, "disagree": 0, "too_close_to_tell": 3}, "mean_difference": 0.712, "mean_absolute_difference_as_percent_of_the_mean_size": 20.7, "mean_absolute_difference_in_changes_between_members_as_percent_of_their_mean_size": 18.1}, "optB88-vdW against r²SCAN+rVV10": {"on_each_member's_sign": {"agree": 5, "disagree": 0}, "on_each_pair's_order": {"agree": 7, "disagree": 0, "too_close_to_tell": 3}, "mean_difference": 0.38, "mean_absolute_difference_as_percent_of_the_mean_size": 11.0, "mean_absolute_difference_in_changes_between_members_as_percent_of_their_mean_size": 14.2}}}, {"quantity": "the energy of the fastest reaction's top on the layer with one molecule missing, from the reactants, in eV"}]}